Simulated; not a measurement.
{"material": "P-6m2 NbN(10-11) on Pnma BaCu₂S₂(100)", "family": "metals on semiconductors and insulators", "design": {"substrate": "BaCu2S2", "film": "NbN P-6m2", "fit": 1}, "method": "One abrupt interface between two stoichiometric slabs in vacuum, at 0 K, with the film strained to the substrate. Indices are on the axes of each space group's standard setting. Each crystal was relaxed beforehand in r²SCAN+rVV10 in VASP. The learned potential PET-MAD ranked its faces and endings, and with D3 chose the arrangement, and but for magnetic metals and some other magnets set the film's thinning and inner displacements and each slab's far face, which DFT holds as they are. r²SCAN+rVV10 in our DFT code (PAW, 480 eV, dipole correction) relaxed up to 6 Å on each side of the interface, and the same atoms of each slab alone, for up to three pairs of endings. The values are those of the pair with the highest work of separation less the cost of its two cuts, which is the potential's less what the bare slabs gain in DFT. Band edges are those of the unstrained bulk crystals in HSE06, plus any spin–orbit shift from r²SCAN in VASP, lined up by the atoms' potentials in each slab's middle, and followed to the interface along any field there.", "check_against_measurements": {"summary": "The barriers were compared with published measurements on 249 pairs, whatever face was measured and with a pair's two barriers related by its measured gap, and were 0.45 eV off for electrons and 0.53 for holes (root mean square), with the largest misses on wide gaps. Their differences between two substrates under one metal beat predicting none, though for electrons only narrowly without the gaps of over 5 eV, but those between two metals on one substrate didn't: they were 0.44 eV off against 0.38, though 70% of those measured at 0.2 eV or more had the right sign. The works were compared with those of 62 pairs, mostly from liquid drops on ceramics or glass and then raised by 28% (the median by which the solid metals' calculated surface energies exceed their liquids' measured surface tensions), and were 0.76 J/m² too high on average, most of all on nitrides, SiC and diamond, and their differences were worse than predicting none (1.04 against 0.54 J/m²). The dipole is unchecked. Where two metals' barriers were calculated to differ by 0.65 eV or more, the measured difference was typically a third of that, so a ranking of metals is the calculation's, and may not hold in real contacts. The 25 electron barriers that were calculated at 0.6 eV or less, with 1.5 eV or more for holes, were 0.5 eV too low on average. About a fifth of the library was added after this comparison: most of its magnets, ordered alloys and semimetals, every crystal of over 24 atoms, and those with Pr, Nd or a noble gas. Eleven electron barriers with those metals, seven of them Cr's, were then 0.77 eV off, or 0.43 without Cr on BN, which was 2.2 eV too low. Three more were stopped unfinished.", "properties": {"electron barrier": {"bar": "missed, with an error in a change of substrate of 0.63 eV, against a bar of 0.40 and 1.31 for predicting no change", "least_change_taken_as_resolved": "0.65 eV"}, "hole barrier": {"bar": "missed, with an error in a change of substrate of 0.80 eV, against a bar of 0.40 and 1.71 for predicting no change", "least_change_taken_as_resolved": "0.8 eV"}}, "failed": {"a barrier's change between two metals on one substrate": "an error of 0.44 eV, against a bar of 0.40 and 0.38 for predicting no change", "work of separation": "an error in a change of 1.04 J/m², against a bar of 0.45 and 0.54 for predicting no change"}}, "known_limit": "Against measurements of liquid metals on crystals with a gap, this method's works of separation did worse than predicting no change. They are those of ideal, clean faces, and can be many times the measured ones, above all on diamond, SiC and nitrides.", "warnings": ["Nothing tests how far the two crystals would react in time, or whether this interface could be grown. Other faces, endings or oxygen contents can give very different values."], "caution": "Some of these results are doubtful; see the notes after them.", "substrate": {"formula": "BaCu2S2", "space_group": "Pnma", "lattice_lengths_A": [9.189, 4.003, 10.32], "face": "(100)", "cells_in_the_ending": 1, "outer_planes_before_relaxing": "Cu₂, S at 0.6 Å, S at 0.9 Å, Cu₂ at 1.4 Å", "on_the_relaxed_bare_face": "each element's outermost atom lies at a depth of 0.0 Å for Cu, 0.3 Å for S and 2.9 Å for Ba", "hse06_gap_eV": 2.03, "r2scan_rvv10_gap_without_spin_orbit_coupling_eV": 1.29, "spin_orbit_coupling_included": true, "bare_ionisation_energy_eV": 5.32, "bare_electron_affinity_eV": 3.29}, "film": {"formula": "NbN", "space_group": "P-6m2", "lattice_lengths_A": [2.948, 2.948, 2.873], "face": "(10-11)", "cells_in_the_ending": 1, "outer_planes_before_relaxing": "Nb, N at 0.3 Å, Nb at 1.9 Å, N at 2.2 Å", "on_the_relaxed_bare_face": "each element's outermost atom lies at a depth of 0.0 Å for Nb and 0.3 Å for N", "note": "The lattice lengths are the unstrained crystal's, and the bare levels the strained film's.", "bare_work_function_eV": 3.61}, "fit": "7 cells of NbN(10-11) on 2 of BaCu₂S₂(100), with [10-1-2] along [010], in 82.6 Å² and 198 atoms; the film is strained by +4.2% and +0.0% in the plane and −1.1% along its normal", "values": {"electron_barrier_eV": 0.94, "hole_barrier_eV": 1.09, "work_of_separation_J_per_m2": 3.02, "shortest_distance_across_A": 2.01, "interface_dipole_eV": -0.62}, "standard_errors": {}, "definitions": {"electron_barrier_eV": "The substrate's conduction edge less the Fermi level.", "hole_barrier_eV": "The Fermi level less the substrate's valence edge.", "work_of_separation_J_per_m2": "The energy to part the interface into two relaxed slabs, with the film still strained.", "shortest_distance_across_A": "The shortest distance between an atom of the substrate and one of the film.", "interface_dipole_eV": "How far joining raises the film's levels against the substrate's, from where a common vacuum level puts them."}, "search": ["the learned potential PET-MAD, with D3's dispersion, relaxed 30 placings of 3 pairs of endings, and has a work of separation of 3.02 J/m² for this one", "BaCu₂S₂ ends, before relaxing and in one cell of its face, in Cu₂, S at 0.6 Å, S at 0.9 Å, Cu₂ at 1.4 Å", "NbN ends, before relaxing and in one cell of its face, in Nb, N at 0.3 Å, Nb at 1.9 Å, N at 2.2 Å"], "other_endings": ["in the same DFT with BaCu₂S₂ ending in S, Ba₂ at 0.9 Å, S at 1.7 Å, Cu₂ at 2.5 Å, which ranks 0.95 J/m² behind: electron barrier 1.26 eV, hole barrier 0.77 eV, dipole +0.14 eV and work of separation 2.07 J/m², with a bare ionisation energy of 4.23 eV for BaCu₂S₂ and Nb–S nearest across (its joined cell's furthest atom, of S, moved 3.01 Å; less sure, for a field in a slab, states deep in a bare slab's gap, a rearranged joined cell, a rearranged bare slab and the start of a reaction or of mixing)"], "bonding": "shortest distance across 2.01 Å (N–Cu, the film's atom first); contacts within 1.17 times their covalent radii and 0.7 Å of both atoms' shortest: N–Cu 3.6 per nm² at 2.01–2.06 Å, Nb–S 9.7 per nm² at 2.44–2.70 Å, Nb–Cu 10.9 per nm² at 2.58–3.13 Å", "structure": {"cell_A": [[-8.006, 0.0, 0.0], [-4.003, -10.32, 0.0], [0.0, 0.0, 50.4]], "symbols": "S Ba Ba S Cu Cu S S Cu Cu S Ba Ba S Cu Cu S S Cu Cu S Ba Ba S Cu Cu S S Cu Cu S Ba Ba S Cu Cu S S Cu Cu S Ba Ba S Cu Cu S S Cu Cu S Ba Ba S Cu Cu S S Cu Cu S Ba Ba S Cu Cu S S Cu Cu S Ba Ba S Cu Cu S S Cu Cu S Ba Ba S Cu Cu S S Cu Cu S Ba Ba S Cu Cu S S Cu Cu N Nb N Nb N Nb N Nb N Nb N Nb N Nb N Nb N Nb N Nb N Nb N Nb N Nb N Nb N Nb N Nb N Nb N Nb N Nb N Nb N Nb N Nb N Nb N Nb N Nb N Nb N Nb N Nb N Nb N Nb N Nb N Nb N Nb N Nb N Nb N Nb N Nb N Nb N Nb N Nb N Nb N Nb N Nb N Nb N Nb N Nb N Nb N Nb N Nb", "substrate_atoms": 100, "positions_from_the_learned_potential_A": [[-5.01, -5.57, 7.46], [-7.01, -3.52, 8.16], [-5.0, -8.39, 8.48], [-7.01, -0.4, 9.02], [-5.02, -5.57, 9.78], [-5.0, -1.2, 9.92], [-7.0, -6.9, 10.46], [-5.0, -3.42, 10.73], [-7.01, -9.21, 11.07], [-7.02, -4.68, 11.34], [-5.0, -9.92, 12.0], [-7.01, -1.82, 12.74], [-5.0, -6.99, 12.94], [-7.01, -4.74, 13.7], [-5.0, -9.87, 14.39], [-5.0, -4.0, 14.63], [-7.01, -8.59, 14.97], [-5.0, -1.73, 15.32], [-7.01, -6.32, 15.66], [-7.01, -0.45, 15.9], [-5.0, -5.58, 16.59], [-7.01, -3.33, 17.35], [-5.0, -8.49, 17.53], [-7.01, -0.42, 18.29], [-5.0, -5.61, 18.99], [-5.0, -1.16, 19.23], [-7.01, -6.89, 19.56], [-5.0, -3.43, 19.92], [-7.01, -9.16, 20.25], [-7.01, -4.71, 20.49], [-5.0, -9.9, 21.18], [-7.01, -1.83, 21.95], [-5.0, -6.99, 22.13], [-7.01, -4.74, 22.89], [-5.0, -9.87, 23.58], [-5.0, -4.0, 23.82], [-7.01, -8.59, 24.16], [-5.0, -1.73, 24.51], [-6.94, -6.31, 24.85], [-7.03, -0.44, 25.05], [-4.99, -5.59, 25.93], [-6.98, -3.3, 26.55], [-5.11, -8.51, 26.69], [-6.96, -0.28, 27.39], [-5.3, -5.67, 28.28], [-4.03, -1.1, 29.26], [-7.88, -8.3, 29.49], [-3.97, -3.79, 29.4], [-6.19, -9.79, 29.75], [-6.32, -3.98, 29.69], [-9.01, -5.57, 7.46], [-3.01, -3.52, 8.16], [-9.01, -8.39, 8.48], [-3.0, -0.4, 9.02], [-9.02, -5.57, 9.78], [-1.0, -1.2, 9.92], [-3.0, -6.9, 10.46], [-9.01, -3.42, 10.73], [-11.01, -9.21, 11.07], [-3.01, -4.68, 11.34], [-9.01, -9.92, 12.0], [-3.0, -1.82, 12.74], [-9.01, -6.99, 12.94], [-3.0, -4.74, 13.7], [-9.01, -9.87, 14.39], [-9.01, -4.0, 14.63], [-11.01, -8.59, 14.97], [-1.0, -1.73, 15.32], [-3.0, -6.32, 15.66], [-3.0, -0.45, 15.9], [-9.01, -5.58, 16.59], [-3.0, -3.33, 17.35], [-9.01, -8.49, 17.53], [-3.0, -0.42, 18.29], [-9.01, -5.61, 18.99], [-1.0, -1.16, 19.23], [-3.0, -6.89, 19.56], [-9.01, -3.43, 19.92], [-11.01, -9.16, 20.25], [-3.0, -4.71, 20.49], [-9.01, -9.9, 21.18], [-3.0, -1.83, 21.95], [-9.01, -6.99, 22.13], [-3.0, -4.74, 22.89], [-9.01, -9.87, 23.58], [-9.01, -4.0, 23.82], [-11.01, -8.59, 24.16], [-1.0, -1.73, 24.51], [-3.01, -6.35, 24.89], [-3.03, -0.52, 24.99], [-8.95, -5.56, 25.72], [-2.9, -3.42, 26.5], [-9.03, -8.45, 26.7], [-2.97, -0.53, 27.35], [-7.64, -5.91, 29.22], [-1.02, -1.02, 28.27], [-3.82, -7.13, 29.36], [-8.11, -2.62, 29.46], [-11.63, -9.67, 29.38], [-2.18, -5.56, 29.7], [-7.42, -5.47, 42.94], [-5.95, -6.94, 42.69], [-5.35, -5.47, 41.14], [-7.64, -5.47, 40.84], [-7.13, -6.94, 39.25], [-5.44, -5.47, 38.94], [-4.91, -6.94, 37.36], [-7.21, -6.94, 37.05], [-6.7, -5.46, 35.47], [-4.99, -6.94, 35.16], [-8.48, -6.94, 33.6], [-6.78, -5.47, 33.25], [-6.28, -6.94, 31.78], [-4.53, -8.41, 31.42], [-3.42, -3.99, 42.94], [-9.96, -5.47, 42.69], [-9.35, -4.0, 41.14], [-3.64, -3.99, 40.84], [-3.12, -5.47, 39.25], [-9.44, -3.99, 38.94], [-8.91, -5.47, 37.36], [-3.21, -5.47, 37.05], [-2.7, -3.99, 35.47], [-9.0, -5.46, 35.16], [-4.48, -5.46, 33.54], [-2.79, -3.99, 33.25], [-2.28, -5.47, 31.77], [-8.56, -6.94, 31.43], [-7.42, -2.52, 42.94], [-5.95, -4.0, 42.69], [-5.35, -2.52, 41.14], [-7.64, -2.52, 40.84], [-7.13, -3.99, 39.25], [-5.44, -2.52, 38.94], [-4.91, -3.99, 37.36], [-7.21, -3.99, 37.05], [-6.7, -2.52, 35.47], [-4.99, -3.99, 35.15], [-8.49, -3.99, 33.56], [-6.77, -2.51, 33.25], [-6.28, -3.99, 31.74], [-4.58, -5.49, 31.3], [-3.42, -1.05, 42.94], [-1.95, -2.52, 42.69], [-1.34, -1.05, 41.14], [-3.64, -1.05, 40.84], [-3.12, -2.52, 39.25], [-1.43, -1.04, 38.94], [-8.91, -2.52, 37.36], [-3.21, -2.52, 37.05], [-2.69, -1.04, 35.47], [-0.99, -2.52, 35.16], [-4.49, -2.51, 33.59], [-2.77, -1.05, 33.25], [-2.29, -2.51, 31.77], [-8.6, -4.05, 31.36], [-11.42, -9.89, 42.94], [-5.95, -1.05, 42.69], [-9.35, -9.89, 41.14], [-11.64, -9.89, 40.84], [-7.13, -1.04, 39.25], [-9.44, -9.89, 38.94], [-4.91, -1.04, 37.36], [-7.21, -1.04, 37.05], [-10.7, -9.89, 35.48], [-4.99, -1.04, 35.16], [-0.47, -1.05, 33.57], [-10.78, -9.89, 33.26], [-6.28, -1.03, 31.77], [-4.55, -2.47, 31.4], [-7.42, -8.42, 42.94], [-5.95, -9.89, 42.69], [-5.35, -8.42, 41.14], [-7.64, -8.42, 40.84], [-7.13, -9.89, 39.25], [-5.44, -8.42, 38.94], [-4.91, -9.89, 37.36], [-7.21, -9.89, 37.05], [-6.7, -8.41, 35.48], [-4.99, -9.89, 35.16], [-8.48, -9.89, 33.57], [-6.77, -8.41, 33.26], [-6.25, -9.88, 31.79], [-0.53, -1.03, 31.36], [-3.42, -6.94, 42.94], [-9.96, -8.42, 42.69], [-9.35, -6.94, 41.14], [-3.64, -6.94, 40.84], [-11.13, -8.42, 39.25], [-9.44, -6.94, 38.94], [-8.91, -8.41, 37.36], [-11.21, -8.41, 37.05], [-2.7, -6.94, 35.48], [-8.99, -8.42, 35.16], [-4.48, -8.41, 33.6], [-2.78, -6.94, 33.26], [-10.29, -8.41, 31.79], [-8.61, -9.88, 31.37]], "relaxed_positions_A": [[-5.01, -5.57, 7.46], [-7.01, -3.52, 8.16], [-5.0, -8.39, 8.48], [-7.01, -0.4, 9.02], [-5.02, -5.57, 9.78], [-5.0, -1.2, 9.92], [-7.0, -6.9, 10.46], [-5.0, -3.42, 10.73], [-7.01, -9.21, 11.07], [-7.02, -4.68, 11.34], [-5.0, -9.92, 12.0], [-7.01, -1.82, 12.74], [-5.0, -6.99, 12.94], [-7.01, -4.74, 13.7], [-5.0, -9.87, 14.39], [-5.0, -4.0, 14.63], [-7.01, -8.59, 14.97], [-5.0, -1.73, 15.32], [-7.01, -6.32, 15.66], [-7.01, -0.45, 15.9], [-5.0, -5.58, 16.59], [-7.01, -3.33, 17.35], [-5.0, -8.49, 17.53], [-7.01, -0.42, 18.29], [-5.0, -5.61, 18.99], [-5.0, -1.16, 19.23], [-7.01, -6.89, 19.56], [-5.0, -3.43, 19.92], [-7.01, -9.16, 20.25], [-7.01, -4.71, 20.49], [-5.0, -9.9, 21.18], [-7.01, -1.83, 21.95], [-5.0, -6.99, 22.13], [-7.01, -4.74, 22.89], [-5.0, -9.87, 23.58], [-5.0, -4.0, 23.82], [-7.01, -8.59, 24.16], [-5.0, -1.73, 24.51], [-6.97, -6.3, 24.84], [-7.03, -0.42, 25.05], [-5.0, -5.58, 25.92], [-6.96, -3.27, 26.58], [-5.12, -8.5, 26.7], [-7.02, -0.3, 27.39], [-5.4, -5.69, 28.32], [-3.87, -1.21, 29.26], [-7.89, -8.29, 29.5], [-4.07, -3.68, 29.39], [-6.22, -9.79, 29.84], [-6.36, -4.01, 29.75], [-9.01, -5.57, 7.46], [-3.01, -3.52, 8.16], [-9.01, -8.39, 8.48], [-3.0, -0.4, 9.02], [-9.02, -5.57, 9.78], [-1.0, -1.2, 9.92], [-3.0, -6.9, 10.46], [-9.01, -3.42, 10.73], [-11.01, -9.21, 11.07], [-3.01, -4.68, 11.34], [-9.01, -9.92, 12.0], [-3.0, -1.82, 12.74], [-9.01, -6.99, 12.94], [-3.0, -4.74, 13.7], [-9.01, -9.87, 14.39], [-9.01, -4.0, 14.63], [-11.01, -8.59, 14.97], [-1.0, -1.73, 15.32], [-3.0, -6.32, 15.66], [-3.0, -0.45, 15.9], [-9.01, -5.58, 16.59], [-3.0, -3.33, 17.35], [-9.01, -8.49, 17.53], [-3.0, -0.42, 18.29], [-9.01, -5.61, 18.99], [-1.0, -1.16, 19.23], [-3.0, -6.89, 19.56], [-9.01, -3.43, 19.92], [-11.01, -9.16, 20.25], [-3.0, -4.71, 20.49], [-9.01, -9.9, 21.18], [-3.0, -1.83, 21.95], [-9.01, -6.99, 22.13], [-3.0, -4.74, 22.89], [-9.01, -9.87, 23.58], [-9.01, -4.0, 23.82], [-11.01, -8.59, 24.16], [-1.0, -1.73, 24.51], [-3.0, -6.34, 24.9], [-3.02, -0.51, 24.99], [-8.95, -5.57, 25.76], [-2.9, -3.42, 26.55], [-9.05, -8.47, 26.74], [-3.0, -0.51, 27.32], [-7.82, -5.83, 29.15], [-1.07, -0.98, 28.34], [-3.89, -7.13, 29.35], [-8.21, -2.69, 29.43], [-11.64, -9.63, 29.37], [-2.21, -5.62, 29.75], [-7.4, -5.46, 42.97], [-5.93, -6.94, 42.72], [-5.33, -5.46, 41.17], [-7.62, -5.46, 40.87], [-7.11, -6.93, 39.28], [-5.42, -5.46, 38.97], [-4.89, -6.93, 37.4], [-7.19, -6.93, 37.08], [-6.67, -5.46, 35.51], [-4.97, -6.93, 35.19], [-8.47, -6.93, 33.62], [-6.75, -5.46, 33.3], [-6.26, -6.93, 31.83], [-4.51, -8.41, 31.46], [-3.4, -3.99, 42.97], [-9.94, -5.46, 42.72], [-9.33, -3.99, 41.17], [-3.62, -3.99, 40.87], [-3.1, -5.46, 39.28], [-9.42, -3.98, 38.97], [-8.9, -5.46, 37.4], [-3.19, -5.46, 37.08], [-2.68, -3.98, 35.51], [-8.98, -5.46, 35.19], [-4.47, -5.45, 33.58], [-2.77, -3.99, 33.3], [-2.29, -5.45, 31.8], [-8.52, -6.92, 31.45], [-7.4, -2.51, 42.97], [-5.93, -3.99, 42.72], [-5.33, -2.51, 41.17], [-7.62, -2.51, 40.87], [-7.11, -3.98, 39.28], [-5.42, -2.51, 38.97], [-4.89, -3.98, 37.4], [-7.19, -3.98, 37.08], [-6.68, -2.51, 35.51], [-4.97, -3.98, 35.19], [-8.48, -3.99, 33.6], [-6.76, -2.5, 33.3], [-6.27, -3.98, 31.79], [-4.6, -5.47, 31.34], [-3.4, -1.04, 42.97], [-1.93, -2.51, 42.72], [-1.32, -1.04, 41.17], [-3.62, -1.04, 40.87], [-3.1, -2.51, 39.28], [-1.41, -1.04, 38.97], [-8.9, -2.51, 37.4], [-3.19, -2.51, 37.08], [-2.67, -1.03, 35.51], [-0.97, -2.51, 35.19], [-4.47, -2.51, 33.62], [-2.74, -1.04, 33.3], [-2.28, -2.51, 31.83], [-8.59, -4.06, 31.41], [-11.4, -9.88, 42.97], [-5.93, -1.04, 42.72], [-9.33, -9.88, 41.17], [-11.62, -9.88, 40.87], [-7.11, -1.04, 39.28], [-9.42, -9.88, 38.97], [-4.89, -1.03, 37.4], [-7.19, -1.03, 37.08], [-10.68, -9.88, 35.51], [-4.97, -1.03, 35.2], [-0.45, -1.04, 33.6], [-10.75, -9.89, 33.31], [-6.26, -1.03, 31.81], [-4.53, -2.45, 31.46], [-7.4, -8.41, 42.97], [-5.93, -9.88, 42.72], [-5.33, -8.41, 41.17], [-7.62, -8.41, 40.87], [-7.11, -9.88, 39.28], [-5.42, -8.41, 38.97], [-4.89, -9.88, 37.4], [-7.19, -9.88, 37.08], [-6.67, -8.41, 35.51], [-4.97, -9.88, 35.2], [-8.47, -9.88, 33.59], [-6.74, -8.41, 33.31], [-6.21, -9.88, 31.85], [-0.52, -1.04, 31.39], [-3.4, -6.93, 42.97], [-9.94, -8.41, 42.72], [-9.33, -6.94, 41.17], [-3.62, -6.93, 40.87], [-11.11, -8.41, 39.28], [-9.42, -6.93, 38.97], [-8.9, -8.41, 37.4], [-11.19, -8.41, 37.08], [-2.67, -6.93, 35.51], [-8.97, -8.41, 35.19], [-4.46, -8.4, 33.62], [-2.75, -6.92, 33.3], [-10.27, -8.41, 31.83], [-8.59, -9.89, 31.4]], "largest_force_eV_per_A": 0.03}, "notes_on_the_results": {"warnings": ["The joined cell has rearranged, moving an atom of S in BaCu₂S₂ by 1.8 Å, and another search could end elsewhere.", "The crystals have begun to react or mix, and the values include that. These atoms have lost at least half of their shortest bonds to their own crystal, and are bonded to the other: 2 S of BaCu₂S₂ (from Cu to Nb)."]}, "run_times": ["structure search with the learned potential PET-MAD and D3 (198 atoms): 604 s on 16 vCPUs (AMD EPYC).", "r²SCAN+rVV10 potentials and edges of a bulk crystal in our DFT code (20 atoms): 8 s on 16 vCPUs (AMD EPYC).", "HSE06 band edges of a bulk crystal in our DFT code (20 atoms): 9 s on 60 vCPUs (AMD EPYC).", "r²SCAN+rVV10 relaxation of a slab in our DFT code, 5 runs (98 to 198 atoms): 124 to 2,356 s each on 16 vCPUs (Intel Xeon).", "r²SCAN+rVV10 single point of a slab in our DFT code, 2 runs (198 atoms): 532 to 909 s each on 60 vCPUs (Intel Xeon).", "r²SCAN+rVV10 single point of a slab in our DFT code, 3 runs (98 to 100 atoms): 121 to 316 s each on 16 vCPUs (Intel Xeon)."]}